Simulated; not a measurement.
{"formula": "NbAt2Cl2", "space_group": "Immm", "property": "orbital make-up of the electronic states", "method": {"name": "r²SCAN+rVV10, with Löwdin's projections of the states", "program": "our DFT code", "known_error": "In our tests on 61 crystals, our DFT code and VASP agreed within 0.05 eV on a centre and 1 point on a share nine times in ten, but another choice of orbitals often changes a share by 10 to 60% of itself, and typically moves a centre by 0.1 eV, or by 0.3 for an early metal's d and 0.7 for a metal's p."}, "notes": ["Our DFT code projects the states on free atoms' orbitals, made orthogonal by Löwdin's method, and our own script averages over energy, so counts and shares are approximate.", "A shell's centre is the mean energy of the middle 80% of its filled states, over all its element's atoms, and its marks are the means around their 10% and 90% points. Its count includes its share of the bonds, so a formally empty shell has one too.", "Energies are from the valence-band top, and states are counted down to −17 eV. A shell may have gaps between its marks, so its centre is a mean and needn't be a level. Weight in a distant band can pull a mark far out, and the centre too.", "The shares of the highest filled and the lowest empty state are means over any states that are degenerate with them. Those within 0.3 eV can differ, since a flatter band nearby can outweigh that state.", "The rest of the states lies in shells that aren't named, such as most elements' outer s, or in no orbital, as between the atoms. Most metals' empty p shells aren't projected on, so their neighbours' counts and shares take in part of that weight.", "These states are calculated without spin–orbit coupling, which would split At 6p, and could mix or swap the make-up of the band edges.", "The remaining notes are on the crystal's structure and ground state.", "Nearly all the compounds of At from which the hull is built are copies of like elements' compounds, so a missing competing phase is likelier than usual.", "Spin–orbit coupling, left out unless a result names it, is strong in At. In our r²SCAN tests it raised four astatides' formation energies by 0.2 eV per At atom, lowered KAtF₄'s by as much, and narrowed the astatides' gaps by up to 0.9 eV.", "The ground state's two gaps alone don't show whether spin–orbit coupling has inverted the bands.", "With spin–orbit coupling a gap in r²SCAN+rVV10 is usually too narrow, unless the bands are inverted, so it needn't be nearer the real one than the gap without."], "caution": "The crystal's structure or ground state is in some doubt; see the notes after the results.", "structure": {"cell": {"a": 7.731, "b": 8.226, "c": 9.825}, "sites": [["Nb", "4e", 0.2059, 0, 0], ["At", "4i", 0, 0, 0.2395], ["At", "4j", 0.5, 0, 0.201], ["Cl", "8n", 0.2276, 0.2832, 0]], "relaxed_in": "r²SCAN+rVV10", "starting_structure": "a guess, made by putting other elements into another crystal's structure, with its cell estimated from like compounds, by learned potentials and a fit to DFT's volumes"}, "values": {"filled_shells": {"Nb 4d": {"electrons_per_atom": 3.9, "centre_eV": null, "lower_mark_eV": null, "upper_mark_eV": -0.1}, "At 6p": {"electrons_per_atom": 5.0, "centre_eV": -1.97, "lower_mark_eV": -4.0, "upper_mark_eV": -0.5}, "Cl 3p": {"electrons_per_atom": 5.3, "centre_eV": -3.24, "lower_mark_eV": -4.7, "upper_mark_eV": -1.5}}, "shares_within_0.3_eV_of_the_valence_band_top_percent": {"Nb 4d": 65, "At 6p": 29, "Cl 3p": 3, "the rest": 3}, "shares_within_0.3_eV_of_the_conduction_band_bottom_percent": {"Nb 4d": 69, "Cl 3p": 18, "At 6p": 10, "the rest": 3}, "shares_of_the_highest_filled_state_percent": {"Nb 4d": 68, "At 6p": 24, "Cl 3p": 4, "the rest": 4}, "shares_of_the_lowest_empty_state_percent": {"Nb 4d": 71, "Cl 3p": 19, "At 6p": 7, "the rest": 3}}, "ground_state": {"method": "r²SCAN+rVV10", "program": "our DFT code", "energy_above_hull_meV_per_atom": 0, "magnetic_order": "none"}, "notes_on_the_results": {"notes": ["Part of Nb 4d lies far down, among the s bands, which pull its lower mark down to −7.7 eV, and can pull its centre too, which comes out at −2.62 eV, so neither is given as a value.", "The remaining notes are on the crystal's structure and ground state.", "At its size, the gap in r²SCAN+rVV10 is typically 20 to 40% too narrow, by our tests, and can be under half the real one."]}, "run_times": {"this_property": ["Our DFT code, r²SCAN+rVV10 single point with density of states (10 atoms, 5×5×5 k-mesh, 10×10×10 k-mesh for the density of states): 47 s on 16 vCPUs (Intel Xeon)."]}}